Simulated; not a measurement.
{"formula": "SnAs2O4", "space_group": "P2_1/c", "property": "phonon spectrum", "method": {"name": "harmonic phonons by finite displacements in r²SCAN", "program": "The DFT code for the forces and phonopy 4.13 for the interpolation, with our own scripts for the force constants and sums", "known_error": "In our tests of r²SCAN on insulators without moments, the highest optical frequency at Γ, without any longitudinal shift, was typically 1.3% from the measured one (91 crystals) and the entropy at 298 K 1.2% (62), with nine in ten within about 6 and 4%, but one soft polar mode was 30% too low."}, "notes": ["The force constants are from frozen waves at 8 distinct wavevectors, on a superlattice that is at least 12 Å across.", "The LO–TO splitting is from Born charges and ε∞ found by perturbation theory with r²SCAN.", "The sums over the modes are given whether or not the crystal survives to each temperature, and leave out anharmonicity and thermal expansion.", "An instability between the calculated wavevectors could be missed, as could a weak one to a uniform strain.", "The Debye temperature is that of a Debye spectrum with the same mean frequency, and can lie far from the usual one, which rests on the sound waves.", "The dispersion's lines are in the reciprocal axes of the conventional cell, and run from Γ up to the wave that doubles the primitive cell. A point with * is interpolated, which is least sure for the lowest branches, and can make a real mode imaginary. At ζ = 0 the longitudinal modes have their shift for that direction.", "Wavevectors q are in the reciprocal axes of the conventional cell.", "The values leave out spin–orbit coupling.", "The remaining notes are on the crystal's structure and ground state.", "The gap in r²SCAN is typically 20 to 30% too narrow, by our tests."], "structure": {"cell": {"a": 7.123, "b": 11.925, "c": 6.046, "beta": 112.58}, "sites": [["Sn", "4e", 0.0084, 0.1614, 0.0778], ["As", "4e", 0.2905, 0.0875, 0.7112], ["As", "4e", 0.3767, 0.643, 0.0085], ["O", "4e", 0.1753, 0.1977, 0.5116], ["O", "4e", 0.1785, 0.7276, 0.8163], ["O", "4e", 0.2149, 0.524, 0.9913], ["O", "4e", 0.4504, 0.5988, 0.7655]], "relaxed_in": "r²SCAN", "starting_structure": "a guess, made by putting other elements into another crystal's structure, and relaxing or resizing it with learned potentials"}, "values": {"has_imaginary_modes": false, "highest_frequency_cm-1": 799, "optical_frequencies_at_gamma_cm-1": [36, 44, 55, 61, 66, 74, 76, 79, 79, 83, 86, 91, 95, 104, 105, 119, 122, 128, 130, 140, 146, 148, 149, 151, 155, 162, 164, 167, 172, 189, 189, 191, 199, 200, 213, 216, 235, 245, 256, 259, 261, 277, 289, 291, 301, 312, 319, 327, 333, 362, 378, 388, 394, 398, 408, 441, 441, 492, 501, 503, 510, 541, 545, 548, 550, 578, 581, 584, 585, 593, 619, 620, 690, 732, 732, 740, 741, 761, 778, 784, 787], "frequencies_at_zone_boundary_cm-1": {"q = (0, 1/2, 0)": [22, 22, 27, 27, 50, 50, 61, 61, 69, 69, 75, 75, 89, 89, 101, 101, 102, 102, 118, 118, 130, 130, 142, 142, 148, 148, 152, 152, 166, 166, 172, 172, 188, 188, 192, 192, 209, 209, 229, 229, 251, 251, 261, 261, 284, 284, 295, 295, 321, 321, 330, 330, 371, 371, 392, 392, 402, 402, 445, 445, 495, 495, 507, 507, 544, 544, 548, 548, 579, 579, 585, 585, 619, 619, 707, 707, 733, 733, 743, 743, 773, 773, 786, 786], "q = (1/2, 0, 0)": [30, 44, 46, 51, 53, 53, 55, 64, 66, 67, 73, 74, 88, 91, 94, 101, 101, 108, 116, 125, 132, 134, 134, 136, 138, 138, 154, 156, 160, 164, 166, 168, 176, 188, 197, 200, 202, 212, 231, 238, 250, 258, 270, 275, 286, 290, 291, 302, 310, 311, 336, 342, 366, 376, 383, 389, 394, 407, 429, 434, 502, 505, 505, 518, 535, 536, 552, 569, 573, 575, 587, 594, 596, 611, 689, 715, 721, 726, 744, 756, 765, 777, 785, 788], "q = (1/2, 1/2, 0)": [35, 35, 45, 45, 57, 57, 62, 62, 66, 66, 74, 74, 86, 86, 95, 95, 110, 110, 120, 120, 130, 130, 138, 138, 140, 140, 150, 150, 159, 159, 172, 172, 183, 183, 200, 200, 204, 204, 235, 235, 253, 253, 276, 276, 285, 285, 299, 299, 309, 309, 340, 340, 370, 370, 387, 387, 399, 399, 433, 433, 502, 502, 514, 514, 534, 534, 560, 560, 574, 574, 593, 593, 600, 600, 707, 707, 719, 719, 751, 751, 768, 768, 788, 788], "q = (0, 0, 1/2)": [36, 36, 49, 49, 52, 52, 63, 63, 66, 66, 82, 82, 88, 88, 96, 96, 108, 108, 121, 121, 131, 131, 134, 134, 147, 147, 163, 163, 166, 166, 173, 173, 183, 183, 195, 195, 204, 204, 239, 239, 258, 258, 270, 270, 280, 280, 289, 289, 308, 308, 336, 336, 382, 382, 396, 396, 409, 409, 420, 420, 495, 495, 517, 517, 540, 540, 564, 564, 578, 578, 592, 592, 609, 609, 642, 642, 715, 715, 760, 760, 767, 767, 789, 789], "q = (1/2, 0, 1/2)": [40, 40, 48, 48, 53, 53, 61, 61, 67, 67, 81, 81, 82, 82, 91, 91, 99, 99, 113, 113, 128, 128, 134, 134, 143, 143, 151, 151, 165, 165, 173, 173, 186, 186, 198, 198, 209, 209, 227, 227, 263, 263, 273, 273, 278, 278, 293, 293, 304, 304, 337, 337, 382, 382, 401, 401, 415, 415, 423, 423, 505, 505, 514, 514, 537, 537, 552, 552, 578, 578, 590, 590, 626, 626, 648, 648, 705, 705, 754, 754, 771, 771, 796, 796], "q = (0, 1/2, 1/2)": [40, 40, 47, 47, 51, 51, 63, 63, 65, 65, 81, 81, 93, 93, 93, 93, 110, 110, 120, 120, 129, 129, 138, 138, 146, 146, 156, 156, 173, 173, 174, 174, 186, 186, 188, 188, 205, 205, 240, 240, 260, 260, 265, 265, 282, 282, 290, 290, 308, 308, 335, 335, 386, 386, 389, 389, 411, 411, 420, 420, 495, 495, 518, 518, 542, 542, 559, 559, 578, 578, 592, 592, 609, 609, 647, 647, 715, 715, 756, 756, 770, 770, 789, 789], "q = (1/2, 1/2, 1/2)": [42, 42, 51, 51, 55, 55, 56, 56, 69, 69, 73, 73, 83, 83, 91, 91, 104, 104, 112, 112, 126, 126, 139, 139, 141, 141, 150, 150, 166, 166, 169, 169, 191, 191, 195, 195, 210, 210, 227, 227, 264, 264, 272, 272, 280, 280, 291, 291, 304, 304, 338, 338, 382, 382, 398, 398, 420, 420, 420, 420, 507, 507, 511, 511, 537, 537, 552, 552, 578, 578, 590, 590, 633, 633, 641, 641, 711, 711, 748, 748, 773, 773, 796, 796]}, "dispersion_cm-1": {"(ζ, 0, 0)": {"ζ = 0": [0, 0, 0, 36, 44, 55, 61, 66, 76, 76, 79, 82, 83, 86, 91, 95, 104, 105, 119, 122, 130, 131, 142, 147, 149, 151, 155, 158, 162, 165, 167, 172, 189, 189, 191, 199, 201, 213, 216, 237, 254, 256, 259, 261, 277, 289, 291, 301, 312, 320, 327, 333, 366, 378, 388, 394, 398, 408, 441, 441, 498, 501, 503, 510, 544, 545, 548, 550, 578, 581, 584, 593, 619, 620, 688, 714, 732, 740, 741, 742, 761, 780, 784, 787], "ζ = 1/4*": [19, 25, 35, 40, 49, 53, 60, 67, 68, 71, 74, 80, 85, 89, 90, 100, 104, 109, 114, 126, 128, 130, 141, 142, 145, 146, 151, 155, 160, 163, 171, 174, 177, 189, 194, 200, 202, 212, 223, 238, 254, 255, 266, 273, 277, 289, 289, 304, 309, 316, 331, 337, 366, 380, 383, 392, 396, 408, 435, 437, 499, 502, 504, 515, 538, 539, 550, 561, 575, 579, 586, 594, 606, 616, 688, 714, 727, 729, 743, 753, 763, 778, 786, 786], "ζ = 1/2": [30, 44, 46, 51, 53, 53, 55, 64, 66, 67, 73, 74, 88, 91, 94, 101, 101, 108, 116, 125, 132, 134, 134, 136, 138, 138, 154, 156, 160, 164, 166, 168, 176, 188, 197, 200, 202, 212, 231, 238, 250, 258, 270, 275, 286, 290, 291, 302, 310, 311, 336, 342, 366, 376, 383, 389, 394, 407, 429, 434, 502, 505, 505, 518, 535, 536, 552, 569, 573, 575, 587, 594, 596, 611, 689, 715, 721, 726, 744, 756, 765, 777, 785, 788]}, "(0, ζ, 0)": {"ζ = 0": [0, 0, 0, 36, 44, 55, 61, 66, 74, 76, 79, 79, 83, 86, 91, 95, 104, 105, 119, 123, 128, 130, 140, 146, 148, 149, 154, 155, 163, 164, 167, 172, 189, 189, 191, 199, 200, 213, 224, 235, 245, 259, 260, 261, 277, 289, 292, 301, 319, 321, 327, 333, 362, 381, 388, 394, 398, 408, 441, 446, 492, 501, 503, 510, 541, 545, 548, 550, 578, 581, 584, 585, 617, 620, 690, 729, 731, 732, 741, 745, 765, 778, 784, 787], "ζ = 1/4*": [12, 14, 21, 35, 39, 58, 62, 66, 69, 73, 75, 76, 85, 89, 96, 97, 103, 104, 117, 123, 126, 131, 140, 146, 147, 149, 149, 156, 164, 165, 170, 172, 188, 189, 191, 195, 204, 212, 225, 233, 247, 257, 260, 262, 279, 287, 293, 299, 320, 321, 328, 332, 365, 377, 390, 393, 399, 406, 442, 446, 493, 499, 505, 509, 542, 545, 548, 549, 578, 581, 584, 585, 618, 619, 695, 721, 732, 734, 742, 744, 768, 777, 785, 787], "ζ = 1/2": [22, 22, 27, 27, 50, 50, 61, 61, 69, 69, 75, 75, 89, 89, 101, 101, 102, 102, 118, 118, 130, 130, 142, 142, 148, 148, 152, 152, 166, 166, 172, 172, 188, 188, 192, 192, 209, 209, 229, 229, 251, 251, 261, 261, 284, 284, 295, 295, 321, 321, 330, 330, 371, 371, 392, 392, 402, 402, 445, 445, 495, 495, 507, 507, 544, 544, 548, 548, 579, 579, 585, 585, 619, 619, 707, 707, 733, 733, 743, 743, 773, 773, 786, 786]}, "(0, 0, ζ)": {"ζ = 0": [0, 0, 0, 36, 44, 55, 61, 66, 76, 77, 79, 83, 86, 91, 95, 100, 104, 105, 119, 122, 130, 130, 145, 147, 148, 149, 151, 155, 162, 167, 169, 172, 189, 189, 191, 199, 206, 213, 216, 244, 251, 256, 259, 261, 277, 291, 292, 301, 312, 321, 327, 333, 378, 388, 389, 394, 398, 409, 441, 441, 495, 501, 503, 510, 545, 548, 550, 562, 578, 581, 584, 593, 604, 619, 620, 691, 732, 740, 741, 759, 761, 779, 784, 787], "ζ = 1/4*": [19, 23, 31, 45, 48, 49, 62, 65, 66, 73, 81, 85, 88, 89, 98, 101, 104, 108, 118, 122, 127, 129, 139, 144, 146, 151, 159, 160, 163, 167, 171, 173, 187, 187, 189, 198, 200, 212, 223, 244, 254, 255, 264, 269, 274, 289, 291, 296, 310, 315, 331, 334, 375, 387, 391, 396, 399, 411, 430, 435, 495, 497, 509, 517, 541, 543, 559, 563, 576, 581, 586, 594, 606, 615, 624, 674, 717, 727, 758, 762, 762, 770, 788, 788], "ζ = 1/2": [36, 36, 49, 49, 52, 52, 63, 63, 66, 66, 82, 82, 88, 88, 96, 96, 108, 108, 121, 121, 131, 131, 134, 134, 147, 147, 163, 163, 166, 166, 173, 173, 183, 183, 195, 195, 204, 204, 239, 239, 258, 258, 270, 270, 280, 280, 289, 289, 308, 308, 336, 336, 382, 382, 396, 396, 409, 409, 420, 420, 495, 495, 517, 517, 540, 540, 564, 564, 578, 578, 592, 592, 609, 609, 642, 642, 715, 715, 760, 760, 767, 767, 789, 789]}}, "density_of_states": {"bin_width_cm-1": 40, "percent_of_modes": [3, 11, 10, 10, 9, 5, 6, 6, 2, 5, 4, 0, 5, 4, 6, 2, 1, 2, 3, 5]}, "mean_frequency_cm-1": 319, "mean_frequency_by_element_cm-1": {"Sn": 116, "As": 231, "O": 414}, "debye_temperature_of_the_mean_frequency_K": 612, "widest_gap_cm-1": 46, "branch_groups": [{"branches": 52, "range_cm-1": [0, 342], "kinetic_energy_percent": {"O": 41, "As": 36, "Sn": 23}}, {"branches": 8, "range_cm-1": [362, 446], "kinetic_energy_percent": {"O": 78, "As": 19}}, {"branches": 4, "range_cm-1": [492, 523], "kinetic_energy_percent": {"O": 78, "As": 21}}, {"branches": 20, "range_cm-1": [534, 799], "kinetic_energy_percent": {"O": 86, "As": 13}}], "zero_point_energy_meV_per_atom": 59.4, "vibrational_free_energy_meV_per_atom": {"50 K": 59, "100 K": 56, "200 K": 42, "298 K": 19, "600 K": -85, "1000 K": -280}, "vibrational_entropy_J_per_K_mol_atoms": {"50 K": 3.4, "100 K": 8.7, "200 K": 18.0, "298 K": 25.2, "600 K": 40.4, "1000 K": 52.6}, "isochoric_heat_capacity_J_per_K_mol_atoms": {"50 K": 5.3, "100 K": 10.4, "200 K": 16.4, "298 K": 19.7, "600 K": 23.3, "1000 K": 24.3}, "isochoric_specific_heat_at_298_K_J_per_g_K": 0.415, "mean_on_site_force_constant_N_per_m": {"Sn": 137, "As": 385, "O": 208}, "rms_displacement_along_one_axis_at_298_K_Å": {"Sn": 0.126, "As": 0.121, "O": 0.141}, "rms_displacement_along_one_axis_at_0_K_Å": {"Sn": 0.042, "As": 0.044, "O": 0.066}, "rms_displacement_by_axis_at_298_K_Å": {"Sn": {"a": 0.129, "b": 0.105, "c": 0.132}, "As": {"a": 0.119, "b": 0.12, "c": 0.124}, "O": {"a": 0.136, "b": 0.14, "c": 0.154}}}, "ground_state": {"method": "r²SCAN", "program": "dft", "energy_above_hull_meV_per_atom": 93, "magnetic_order": "none"}, "notes_on_the_results": {"notes": ["The optical frequencies at Γ are without the shift of the longitudinal modes, which takes none above the highest.", "The zone's boundary is listed only where a wave doubles the cell. The softest mode there has 44% of its kinetic energy on Sn, 39% on As and 17% on O, and moves the atoms mostly along c."]}, "run_times": {"this_property": ["r²SCAN single point, 192 runs: from 12 s (28 atoms, 48 k-points) to 81 s (56 atoms, 24 k-points) on 16 vCPUs, summing to 1.8 h.", "r²SCAN DFPT permittivity and Born charges with their ground state (28 atoms, 40 k-points, further k-points of its own for the field's response): 31 s on 16 vCPUs (AMD EPYC).", "phonopy, phonon spectrum and thermal properties from given force constants (28 atoms): 19 s on 4 vCPUs (Intel Xeon).", "phonopy, phonon density of states from given force constants (28 atoms): 3 s on 4 vCPUs (AMD EPYC).", "phonopy, phonon dispersion from given force constants (28 atoms): 2 s on 4 vCPUs (Intel Xeon).", "Together these used 29 vCPU-hours."]}}